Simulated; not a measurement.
{"formula": "Fr2PdBr5", "space_group": "P4/mmm", "property": "effective masses", "method": {"name": "r²SCAN+rVV10 without spin–orbit coupling or phonons, as the bare bands' conductivity masses, averaged over each edge's carriers at 300 K", "program": "The DFT code and BoltzTraP2 26.3.1", "known_error": "We have no test on magnets, whose masses depend strongly on the functional."}, "notes": ["A carrier's mass is the harmonic mean over directions.", "The distance to the next band is the least at one k-point, among the states within 0.1 eV of the edge.", "Spin–orbit coupling on its heavy atoms can change the masses markedly.", "The moments are held in their order, which a real crystal may have lost at 300 K. Another order, even of nearly the same energy, can halve or double a heavy mass.", "The remaining notes are on the crystal's structure and ground state.", "Nearly all the compounds of Fr from which the hull is built are copies of like elements' compounds, so a missing competing phase is likelier than usual.", "r²SCAN+rVV10 can choose the wrong magnetic order, or give one to a crystal that really has none."], "caution": "Some of these results are doubtful; see the notes after them.", "values": {"electron_mass_mₑ": 0.13, "electron_masses_by_direction_mₑ": {"in the ab plane": 4.0, "along c": 0.043}, "electron_density_of_states_mass_mₑ": 1.2, "effective_density_of_conduction_states_at_300_K_per_cm3": 3.3e+19, "distance_to_the_next_conduction_band_of_its_spin_eV": 0.19, "hole_mass_mₑ": 0.1, "hole_masses_by_direction_mₑ": {"in the ab plane": 6.1, "along c": 0.035}, "hole_density_of_states_mass_mₑ": 1.4, "effective_density_of_valence_states_at_300_K_per_cm3": 4e+19, "distance_to_the_next_valence_band_of_its_spin_eV": 0.93}, "structure": {"cell": {"a": 7.515, "c": 5.362}, "sites": [["Fr", "2e", 0, 0.5, 0.5], ["Pd", "1a", 0, 0, 0], ["Br", "1b", 0, 0, 0.5], ["Br", "4j", 0.2345, 0.2345, 0]], "relaxed_in": "r²SCAN+rVV10", "starting_structure": "a guess, made by putting other elements into another crystal's structure, with its cell estimated from like compounds, by learned potentials and a fit to DFT's volumes"}, "ground_state": {"method": "r²SCAN+rVV10", "program": "dft", "energy_above_hull_meV_per_atom": 0, "magnetic_order": "antiferromagnetic"}, "notes_on_the_results": {"notes": ["The gap of these bands, 0.15 eV, is well under HSE06's, 1.08, so a light band's mass is probably too light.", "The magnetic cell is twice as large as the crystal's primitive cell. That folds the bands, so the next band can be the same one, brought from another wavevector.", "A check of the slopes at some points suggests that the interpolation makes the electrons about 13% too heavy.", "The remaining notes are on the crystal's structure and ground state.", "In r²SCAN+rVV10, a gap as narrow as this crystal's is often half the real one, or less."]}, "run_times": {"this_property": ["r²SCAN+rVV10 single point with band energies, 7 runs (16 atoms, 192 k-points, spin-polarised): from 97 s (bands at 1 k-point) to 5.3 min (bands at 248 k-points) on 16 vCPUs, summing to 25 min.", "BoltzTraP2, band interpolation and Boltzmann transport (16 atoms, 8 bands, 653 irreducible k-points): 10 s on 4 vCPUs (AMD EPYC).", "Together these used 6.8 vCPU-hours."]}}